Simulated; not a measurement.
{"material": "amorphous Si₄₈Mg₃₉Ta₁₃ oxide", "family": "silicate, aluminate and oxynitride glasses", "design": {"Al": 0, "Mg": 39, "Sr": 0, "La": 0, "Y": 0, "Sc": 0, "Ta": 13, "Ti": 0, "nitrogen": 0}, "nominal_atomic_percent": {"Si": 17.94, "Mg": 14.58, "Ta": 4.86, "O": 62.62}, "method": "One small cell of this glass, which a learned potential quenched from the melt. r²SCAN in the DFT code relaxed the atoms without spin, in a cell whose volume the potential had set, and HSE06 was run on the result. A gap lies between a cell's highest filled and lowest empty levels at Γ, so tail and defect states count. The formation energy is from the elements' crystals and O₂ and N₂ molecules, with no correction. The quench is many orders of magnitude faster than any real melt's, and the glass has no hydrogen or pores, so a deposited film may be denser or lighter. This composition may crystallise or unmix when it is really melted.", "check_against_measurements": "None of these values has been checked against measurements.", "atoms_in_the_cell": {"Mg": 11, "O": 49, "Si": 14, "Ta": 4}, "shows_crystalline_order": false, "formation_energy_ev_per_atom": -2.931, "r2scan_gap_ev": 3.986, "hse06_gap_ev": 5.178, "relaxation": {"converged": true, "steps": 7, "energy_change_ev": -0.153, "largest_force_left_ev_per_angstrom": 0.021}, "structure_from_the_learned_potential": {"cubic_cell_side_angstrom": 10.161, "positions_angstrom": {"Mg": [[9.583, 1.087, 3.249], [5.554, 5.953, 8.35], [9.711, 0.023, 6.292], [9.876, 2.81, 0.96], [9.843, 5.492, 9.475], [5.421, 7.886, 6.086], [5.957, 4.718, 0.748], [8.504, 8.592, 4.253], [7.713, 5.933, 3.845], [3.956, 2.857, 7.016], [1.093, 2.376, 5.365]], "O": [[9.193, 1.738, 5.336], [2.697, 0.035, 4.564], [9.966, 0.863, 1.3], [8.969, 6.395, 5.529], [8.583, 2.734, 2.406], [6.206, 7.251, 4.244], [5.24, 10.0, 3.46], [7.895, 0.014, 3.372], [3.275, 10.138, 8.222], [9.215, 3.57, 9.454], [1.677, 3.225, 0.861], [0.854, 0.161, 9.217], [2.473, 4.475, 2.999], [1.142, 7.758, 6.205], [4.452, 5.353, 4.398], [8.834, 7.259, 2.896], [2.531, 2.413, 8.499], [1.982, 5.59, 5.327], [5.807, 9.81, 8.931], [6.218, 2.102, 3.228], [10.089, 4.022, 5.981], [0.017, 5.841, 1.143], [6.744, 6.736, 7.0], [0.047, 8.438, 0.833], [7.087, 1.926, 9.307], [0.99, 2.352, 3.348], [4.507, 7.824, 7.779], [2.866, 6.012, 0.154], [5.44, 6.482, 0.1], [4.902, 1.561, 5.881], [1.241, 5.176, 8.191], [3.809, 8.542, 0.093], [3.731, 7.824, 4.762], [7.84, 3.181, 7.167], [2.973, 3.208, 5.284], [7.739, 3.891, 4.644], [0.148, 9.548, 4.452], [3.491, 2.076, 2.68], [1.187, 0.985, 6.809], [1.286, 7.535, 2.997], [6.769, 4.699, 2.497], [6.837, 4.566, 9.17], [8.432, 9.849, 9.604], [4.072, 4.538, 8.038], [8.303, 8.775, 6.316], [9.304, 6.692, 7.944], [6.461, 0.369, 1.156], [4.321, 3.694, 0.471], [4.196, 7.064, 2.289]], "Si": [[9.913, 9.888, 0.192], [8.677, 3.194, 5.809], [2.992, 4.656, 4.501], [4.682, 6.878, 3.796], [7.753, 3.319, 8.79], [1.937, 0.891, 8.24], [7.313, 3.334, 3.126], [2.156, 2.984, 2.418], [8.247, 7.215, 6.798], [6.965, 0.388, 9.777], [6.541, 0.521, 2.74], [4.348, 9.056, 8.789], [10.154, 7.213, 1.946], [4.046, 7.031, 0.666]], "Ta": [[0.576, 5.86, 6.58], [2.951, 4.199, 9.571], [1.768, 8.481, 4.569], [4.152, 1.18, 4.251]]}}, "structure_relaxed_by_dft": {"cubic_cell_side_angstrom": 10.161, "positions_angstrom": {"Mg": [[9.574, 1.106, 3.229], [5.547, 5.953, 8.331], [9.694, 0.043, 6.278], [9.869, 2.815, 0.949], [9.863, 5.524, 9.467], [5.39, 7.898, 6.085], [6.003, 4.744, 0.73], [8.52, 8.615, 4.237], [7.695, 5.955, 3.836], [3.972, 2.825, 7.053], [1.116, 2.344, 5.351]], "O": [[9.204, 1.752, 5.317], [2.712, 0.085, 4.589], [9.934, 0.869, 1.289], [8.952, 6.375, 5.501], [8.554, 2.733, 2.39], [6.184, 7.254, 4.245], [5.237, 10.024, 3.464], [7.891, 0.03, 3.384], [3.253, 10.112, 8.22], [9.218, 3.603, 9.45], [1.682, 3.223, 0.878], [0.817, 0.166, 9.21], [2.426, 4.492, 3.037], [1.136, 7.765, 6.144], [4.464, 5.337, 4.394], [8.816, 7.28, 2.883], [2.538, 2.39, 8.518], [2.047, 5.54, 5.411], [5.778, 9.812, 8.972], [6.206, 2.124, 3.292], [10.117, 4.013, 5.991], [10.16, 5.83, 1.149], [6.741, 6.75, 6.985], [0.045, 8.433, 0.835], [7.131, 1.915, 9.287], [0.977, 2.345, 3.353], [4.508, 7.828, 7.788], [2.888, 5.962, 0.148], [5.446, 6.476, 0.075], [4.882, 1.519, 5.918], [1.234, 5.223, 8.172], [3.779, 8.512, 0.1], [3.714, 7.82, 4.736], [7.861, 3.19, 7.154], [3.026, 3.147, 5.26], [7.766, 3.917, 4.639], [0.17, 9.587, 4.422], [3.489, 2.131, 2.699], [1.18, 0.979, 6.813], [1.26, 7.531, 3.017], [6.771, 4.713, 2.498], [6.819, 4.547, 9.136], [8.401, 9.807, 9.627], [4.081, 4.505, 8.065], [8.328, 8.765, 6.282], [9.306, 6.683, 7.91], [6.478, 0.446, 1.175], [4.373, 3.684, 0.477], [4.193, 7.005, 2.274]], "Si": [[9.892, 9.885, 0.197], [8.696, 3.206, 5.797], [3.018, 4.619, 4.523], [4.671, 6.868, 3.789], [7.772, 3.322, 8.778], [1.923, 0.878, 8.25], [7.311, 3.345, 3.138], [2.138, 3.002, 2.436], [8.25, 7.203, 6.766], [6.956, 0.39, 9.793], [6.541, 0.554, 2.765], [4.327, 9.046, 8.812], [10.13, 7.207, 1.934], [4.05, 7.004, 0.652]], "Ta": [[0.578, 5.843, 6.568], [2.999, 4.158, 9.612], [1.758, 8.507, 4.544], [4.152, 1.216, 4.262]]}}, "run_times": ["a learned potential's quench at 7 K/ps in LAMMPS, 4 melts to a run, 4 runs (399 to 402 atoms): 3,949 to 3,991 s each on 4 vCPUs (AMD EPYC).", "a learned potential's quench of 6 small cells in LAMMPS (80 atoms): 281 s on 4 vCPUs (Intel Xeon).", "r²SCAN relaxation, 6 runs (78 to 83 atoms): 25 to 115 s each on 16 vCPUs (AMD EPYC, Intel Xeon).", "r²SCAN single point, 6 runs (78 to 83 atoms): 6 to 27 s each on 16 vCPUs (AMD EPYC, Intel Xeon).", "HSE06 single point, 6 runs (78 to 83 atoms): 13 to 38 s each on 16 vCPUs (AMD EPYC, Intel Xeon)."]}